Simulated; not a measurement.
{"series": "Interstitials at the intrinsic stacking fault on (1 1 1) in zinc-blende CdTe", "what_changes": "the guest", "about": "These values are gathered from the members' own records, and the series may have further members that aren't given here. A pair of members is compared in the methods that have both. The methods disagree on it if two put it in opposite orders, each by more than any stated margin, and it's otherwise too close to tell if one is within that margin. Signs are counted likewise. A percentage is null where the mean size is within the margin. Agreement between methods doesn't show that they're right.", "quantities": [{"quantity": "the segregation energy on the lowest site found in the fault's own layers, in eV", "methods_and_checks": [{"for": ["interstitial H, at a charge of +1", "interstitial Li, at a charge of +1", "interstitial Na, at a charge of +1", "interstitial Cu, at a charge of +1"], "about": "Each energy is against a site far from the fault, and is negative where the fault binds the guest. The fault is polar: in r²SCAN an electron's potential energy steps by +0.015 eV across it, as the height rises towards the cation face. So a positive guest lies 0.015 eV higher anywhere below the fault, until free carriers screen the step. Its energies are shifted to count from the crystal on the other side, with the repeated cell's own field taken out. Every method takes r²SCAN's step, so they agree more than they otherwise would. r²SCAN relaxed a member in the DFT code, with plane waves and PAW, and any other functional is a single point on that structure, scaled to its own volume but for HSE06 and TASK. No segregation energy has been checked against a measurement."}, {"for": ["interstitial He, neutral"], "about": "Each energy is against a site far from the fault, and is negative where the fault binds the guest. r²SCAN relaxed a member in the DFT code, with plane waves and PAW, and any other functional is a single point on that structure, scaled to its own volume but for HSE06 and TASK. No segregation energy has been checked against a measurement."}], "members": [{"member": "interstitial H, at a charge of +1", "r2SCAN": -0.023, "HSE06": -0.026, "PBEsol": -0.023}, {"member": "interstitial He, neutral", "r2SCAN": -0.075, "HSE06": -0.079, "PBEsol": -0.082}, {"member": "interstitial Li, at a charge of +1", "r2SCAN": 0.129, "HSE06": 0.146, "PBEsol": 0.088}, {"member": "interstitial Na, at a charge of +1", "r2SCAN": -0.162, "HSE06": -0.163, "PBEsol": -0.159}, {"member": "interstitial Cu, at a charge of +1", "r2SCAN": -0.036, "HSE06": -0.014, "PBEsol": -0.051}], "agreement": {"margin": 0.01, "all methods": {"on_each_member's_sign": {"agree": 5, "disagree": 0}, "on_each_pair's_order": {"agree": 9, "disagree": 1}}, "HSE06 against r2SCAN": {"on_each_member's_sign": {"agree": 5, "disagree": 0}, "on_each_pair's_order": {"agree": 9, "disagree": 1}, "mean_difference": 0.0062, "mean_absolute_difference_as_percent_of_the_mean_size": 11.1, "mean_absolute_difference_in_changes_between_members_as_percent_of_their_mean_size": 11.4}, "PBEsol against r2SCAN": {"on_each_member's_sign": {"agree": 5, "disagree": 0}, "on_each_pair's_order": {"agree": 10, "disagree": 0}, "mean_difference": -0.012, "mean_absolute_difference_as_percent_of_the_mean_size": 15.5, "mean_absolute_difference_in_changes_between_members_as_percent_of_their_mean_size": 16.2}}}]}